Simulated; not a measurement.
{"formula": "CmH2Br", "space_group": "R-3m", "property": "effective masses", "method": {"name": "r²SCAN+rVV10 without spin–orbit coupling or phonons, as the bare bands' conductivity masses, averaged over each edge's carriers at 300 K", "program": "The DFT code and BoltzTraP2 26.3.1", "known_error": "We have no test on magnets or on bands as narrow as its electrons', whose masses depend strongly on the functional, and whose real carriers often hop as small polarons."}, "notes": ["A carrier's mass is the harmonic mean over directions.", "The distance to the next band is the least at one k-point, among the states within 0.1 eV of the edge.", "The moments are held in their order, which a real crystal may have lost at 300 K. Another order, even of nearly the same energy, can halve or double a heavy mass.", "Values are capped at 50 mₑ. A heavier mass is only rough, and the interpolation's noise can make it far too light.", "In reality an actinide's 5f bands are much changed by spin–orbit coupling and by correlation, which are left out, so the figures for any edge that is made of them are only a rough guide.", "The remaining notes are on the crystal's structure and ground state.", "Nearly all the compounds of Cm from which the hull is built are copies of like elements' compounds, so a missing competing phase is likelier than usual.", "The gap in r²SCAN+rVV10 is typically 20 to 30% too narrow, by our tests.", "r²SCAN+rVV10 can choose the wrong magnetic order, or give one to a crystal that really has none."], "structure": {"cell": {"a": 3.836, "c": 31.094}, "sites": [["Cm", "6c", 0, 0, 0.114], ["H", "6c", 0, 0, 0.187], ["H", "6c", 0, 0, 0.4542], ["Br", "6c", 0, 0, 0.2827]], "relaxed_in": "r²SCAN+rVV10", "starting_structure": "a guess, made by putting other elements into another crystal's structure, with its cell estimated from like compounds, by learned potentials and a fit to DFT's volumes"}, "values": {"electron_mass_mₑ": 5.2, "electron_masses_by_direction_mₑ": {"in the ab plane": 3.6, "along c": 40}, "electron_density_of_states_mass_mₑ": 10, "effective_density_of_conduction_states_at_300_K_per_cm3": 7.9e+20, "distance_to_the_next_conduction_band_of_its_spin_eV": 0.01, "hole_mass_mₑ": 0.59, "hole_masses_by_direction_mₑ": {"in the ab plane": 0.39, "along c": "over 50"}, "hole_density_of_states_mass_mₑ": 1.2, "effective_density_of_valence_states_at_300_K_per_cm3": 3.4e+19, "distance_to_the_next_valence_band_of_its_spin_eV": 0.98}, "ground_state": {"method": "r²SCAN+rVV10", "program": "dft", "energy_above_hull_meV_per_atom": 0, "magnetic_order": "antiferromagnetic"}, "notes_on_the_results": {"notes": ["Holes: 0.39 mₑ in the ab plane and 250 along c, with a harmonic mean of 0.59. Their density-of-states mass, with all bands and valleys, is 1.22 mₑ. At the edge's own wavevector, the next band of its spin lies 1.19 eV lower. Among the states within 0.1 eV of the edge, that vertical distance falls to about 0.98 eV.", "The magnetic cell is twice as large as the crystal's primitive cell. That folds the bands, so the next band can be the same one, brought from another wavevector."]}, "run_times": {"this_property": ["r²SCAN+rVV10 single point with band energies, 6 runs (16 atoms, 196 k-points, spin-polarised): from 22 s (bands at 1 k-point) to 94 s (bands at 302 k-points) on 16 vCPUs, summing to 5.2 min.", "BoltzTraP2, band interpolation and Boltzmann transport (16 atoms, 14 bands, 583 irreducible k-points): 7 s on 4 vCPUs (AMD EPYC).", "Together these used 84 vCPU-minutes."]}}